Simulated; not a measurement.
{"material": "Fddd TiGe₂(010) on Fm-3m NdN(100)", "family": "metals on semiconductors and insulators", "design": {"substrate": "NdN", "film": "TiGe2", "fit": 1}, "method": "One abrupt interface between two stoichiometric slabs in vacuum, at 0 K, with the film strained to the substrate. Indices are on the axes of each space group's standard setting. Each crystal was relaxed beforehand in r²SCAN+rVV10 in VASP. The learned potential PET-MAD ranked its faces and endings, and with D3 chose the arrangement, and but for magnetic metals and some other magnets set the film's thinning and inner displacements and each slab's far face, which DFT holds as they are. r²SCAN+rVV10 in our DFT code (PAW, 480 eV, dipole correction) relaxed up to 6 Å on each side of the interface, and the same atoms of each slab alone, for up to three pairs of endings. The values are those of the pair with the highest work of separation less the cost of its two cuts, which is the potential's less what the bare slabs gain in DFT. Band edges are those of the unstrained bulk crystals in HSE06, plus any spin–orbit shift from r²SCAN in VASP, lined up by the atoms' potentials in each slab's middle, and followed to the interface along any field there.", "check_against_measurements": {"summary": "The barriers were compared with published measurements on 249 pairs, whatever face was measured and with a pair's two barriers related by its measured gap, and were 0.45 eV off for electrons and 0.53 for holes (root mean square), with the largest misses on wide gaps. Their differences between two substrates under one metal beat predicting none, though for electrons only narrowly without the gaps of over 5 eV, but those between two metals on one substrate didn't: they were 0.44 eV off against 0.38, though 70% of those measured at 0.2 eV or more had the right sign. The works were compared with those of 62 pairs, mostly from liquid drops on ceramics or glass and then raised by 28% (the median by which the solid metals' calculated surface energies exceed their liquids' measured surface tensions), and were 0.76 J/m² too high on average, most of all on nitrides, SiC and diamond, and their differences were worse than predicting none (1.04 against 0.54 J/m²). The dipole is unchecked. Where two metals' barriers were calculated to differ by 0.65 eV or more, the measured difference was typically a third of that, so a ranking of metals is the calculation's, and may not hold in real contacts. The 25 electron barriers that were calculated at 0.6 eV or less, with 1.5 eV or more for holes, were 0.5 eV too low on average. About a fifth of the library was added after this comparison: most of its magnets, ordered alloys and semimetals, every crystal of over 24 atoms, and those with Pr, Nd or a noble gas. Eleven electron barriers with those metals, seven of them Cr's, were then 0.77 eV off, or 0.43 without Cr on BN, which was 2.2 eV too low. Three more were stopped unfinished.", "properties": {"electron barrier": {"bar": "missed, with an error in a change of substrate of 0.63 eV, against a bar of 0.40 and 1.31 for predicting no change", "least_change_taken_as_resolved": "0.65 eV"}, "hole barrier": {"bar": "missed, with an error in a change of substrate of 0.80 eV, against a bar of 0.40 and 1.71 for predicting no change", "least_change_taken_as_resolved": "0.8 eV"}}, "failed": {"a barrier's change between two metals on one substrate": "an error of 0.44 eV, against a bar of 0.40 and 0.38 for predicting no change", "work of separation": "an error in a change of 1.04 J/m², against a bar of 0.45 and 0.54 for predicting no change"}}, "known_limit": "Against measurements of liquid metals on crystals with a gap, this method's works of separation did worse than predicting no change. They are those of ideal, clean faces, and can be many times the measured ones, above all on diamond, SiC and nitrides.", "warnings": ["The 4f electrons of Nd are held in the core, as for a trivalent atom, by pslibrary's PAW files with an added f projector that was set by agreement with VASP.", "In real NdN, 4f levels can lie inside this gap, which may then be narrower, and neither code has them.", "Nothing tests how far the two crystals would react in time, or whether this interface could be grown. Other faces, endings or oxygen contents can give very different values."], "caution": "Some of these results are doubtful; see the notes after them.", "substrate": {"formula": "NdN", "space_group": "Fm-3m", "lattice_lengths_A": [5.144, 5.144, 5.144], "face": "(100)", "cells_in_the_ending": 1, "outer_planes_before_relaxing": "NdN, NdN at 2.6 Å", "on_the_relaxed_bare_face": "each element's outermost atom lies at a depth of 0.0 Å for Nd and 0.1 Å for N", "hse06_gap_eV": 0.5, "r2scan_rvv10_gap_without_spin_orbit_coupling_eV": 0.09, "spin_orbit_coupling_included": true, "bare_ionisation_energy_eV": 3.59, "bare_electron_affinity_eV": 3.1}, "film": {"formula": "TiGe2", "space_group": "Fddd", "lattice_lengths_A": [5.016, 8.589, 8.74], "face": "(010)", "cells_in_the_ending": 1, "outer_planes_before_relaxing": "Ge, Ti at 0.7 Å, Ge at 1.4 Å, Ge at 2.1 Å", "on_the_relaxed_bare_face": "each element's outermost atom lies at a depth of 0.0 Å for Ge and 0.8 Å for Ti", "note": "The lattice lengths are the unstrained crystal's, and the bare levels the strained film's.", "bare_work_function_eV": 4.75}, "fit": "3 cells of TiGe₂(010) on 5 of NdN(100), with [10-1] along [001], in 66.2 Å² and 144 atoms; the film is strained by +2.1% and −1.5% in the plane and +0.0% along its normal", "values": {"electron_barrier_eV": -0.37, "hole_barrier_eV": 0.87, "work_of_separation_J_per_m2": 1.21, "shortest_distance_across_A": 1.89, "interface_dipole_eV": 2.03}, "standard_errors": {"electron_barrier_eV": 0.37, "hole_barrier_eV": 0.37, "interface_dipole_eV": 0.37}, "definitions": {"electron_barrier_eV": "The substrate's conduction edge less the Fermi level.", "hole_barrier_eV": "The Fermi level less the substrate's valence edge.", "work_of_separation_J_per_m2": "The energy to part the interface into two relaxed slabs, with the film still strained.", "shortest_distance_across_A": "The shortest distance between an atom of the substrate and one of the film.", "interface_dipole_eV": "How far joining raises the film's levels against the substrate's, from where a common vacuum level puts them.", "standard_errors": "Rough allowances for tied endings, a field in a slab, charge in r²SCAN's bands or a semimetal's gap on the k-mesh. They aren't statistical, and leave out the method's own error."}, "search": ["the learned potential PET-MAD, with D3's dispersion, relaxed 32 placings, and has a work of separation of 1.39 J/m² for this one", "NdN ends, before relaxing and in one cell of its face, in NdN, NdN at 2.6 Å", "TiGe₂ ends, before relaxing and in one cell of its face, in Ge, Ti at 0.7 Å, Ge at 1.4 Å, Ge at 2.1 Å", "the potential has no spin, and was given La in place of Nd"], "other_endings": [], "bonding": "shortest distance across 1.89 Å (Ge–N, the film's atom first); contacts within 1.17 times their covalent radii and 0.7 Å of both atoms' shortest: Ge–N 1.5 per nm² at 1.89 Å, Ti–N 1.5 per nm² at 1.89 Å, Ge–Nd 7.6 per nm² at 3.14–3.52 Å, Ti–Nd 3.0 per nm² at 3.61–3.64 Å", "structure": {"cell_A": [[3.638, 3.638, 0.0], [-10.913, 7.275, 0.0], [0.0, 0.0, 50.4]], "symbols": "Nd N Nd N Nd N Nd N Nd N Nd N Nd N Nd N Nd N Nd N Nd N Nd N Nd N Nd N Nd N Nd N Nd N Nd N Nd N Nd N Nd N Nd N Nd N Nd N Nd N Nd N Nd N Nd N Nd N Nd N Nd N Nd N Nd N Nd N Nd N Nd N Nd N Nd N Nd N Nd N Nd N Nd N Nd N Nd N Nd N Ge Ti Ge Ge Ti Ge Ge Ti Ge Ge Ti Ge Ge Ti Ge Ge Ti Ge Ge Ti Ge Ge Ti Ge Ge Ti Ge Ge Ti Ge Ge Ti Ge Ge Ti Ge Ge Ti Ge Ge Ti Ge Ge Ti Ge Ge Ti Ge Ge Ti Ge Ge Ti Ge", "substrate_atoms": 90, "positions_from_the_learned_potential_A": [[-7.27, 7.28, 7.56], [-5.46, 9.09, 7.67], [-5.46, 9.09, 10.15], [-7.28, 7.28, 10.05], [-7.28, 7.28, 12.81], [-5.46, 9.09, 12.81], [-5.46, 9.09, 15.38], [-7.28, 7.28, 15.38], [-7.28, 7.28, 17.96], [-5.46, 9.09, 17.96], [-5.46, 9.09, 20.53], [-7.28, 7.28, 20.53], [-7.28, 7.28, 23.1], [-5.46, 9.09, 23.1], [-5.47, 9.09, 25.71], [-7.27, 7.27, 25.78], [-7.31, 7.27, 28.37], [-5.45, 9.13, 28.14], [-3.64, 3.64, 7.56], [-1.82, 5.45, 7.67], [-1.82, 5.46, 10.15], [-3.64, 3.64, 10.05], [-3.64, 3.64, 12.81], [-1.82, 5.46, 12.81], [-1.82, 5.46, 15.38], [-3.64, 3.64, 15.38], [-3.64, 3.64, 17.96], [-1.82, 5.46, 17.96], [-1.82, 5.46, 20.53], [-3.64, 3.64, 20.53], [-3.64, 3.64, 23.1], [-1.82, 5.46, 23.1], [-1.81, 5.46, 25.8], [-3.58, 3.6, 25.95], [-3.74, 3.77, 28.44], [-1.72, 5.44, 28.31], [-3.64, 7.28, 7.56], [-5.46, 5.45, 7.67], [-5.46, 5.46, 10.15], [-3.64, 7.28, 10.05], [-3.64, 7.28, 12.81], [-5.46, 5.46, 12.81], [-5.46, 5.46, 15.38], [-3.64, 7.28, 15.38], [-3.64, 7.28, 17.96], [-5.46, 5.46, 17.96], [-5.46, 5.46, 20.53], [-3.64, 7.28, 20.53], [-3.64, 7.28, 23.1], [-5.46, 5.46, 23.1], [-5.47, 5.46, 25.73], [-3.64, 7.25, 25.8], [-3.74, 7.39, 28.42], [-5.5, 5.39, 28.14], [-10.91, 7.28, 7.56], [-9.1, 9.09, 7.67], [-9.09, 9.09, 10.15], [-0.0, 0.0, 10.05], [0.0, 0.0, 12.81], [-9.09, 9.09, 12.81], [1.82, 1.82, 15.38], [-10.91, 7.28, 15.38], [0.0, 0.0, 17.96], [-9.09, 9.09, 17.96], [1.82, 1.82, 20.53], [0.0, 0.0, 20.53], [0.0, 0.0, 23.1], [1.82, 1.82, 23.1], [-9.1, 9.09, 25.75], [-0.04, 0.06, 25.86], [-7.19, 10.78, 28.48], [1.88, 1.88, 28.14], [0.0, 3.64, 7.56], [-1.82, 1.81, 7.67], [-1.82, 1.82, 10.15], [-0.0, 3.64, 10.05], [0.0, 3.64, 12.81], [-1.82, 1.82, 12.81], [-1.82, 1.82, 15.38], [0.0, 3.64, 15.38], [0.0, 3.64, 17.96], [-1.82, 1.82, 17.96], [-1.82, 1.82, 20.53], [0.0, 3.64, 20.53], [0.0, 3.64, 23.1], [-1.82, 1.82, 23.1], [-1.81, 1.8, 25.71], [-0.02, 3.65, 25.91], [0.09, 3.51, 28.54], [-1.88, 1.74, 29.17], [-2.06, 1.46, 42.84], [0.42, 1.01, 42.08], [2.31, 2.77, 41.65], [-0.11, 3.44, 40.98], [-1.96, 1.63, 40.09], [0.46, 1.0, 39.35], [2.29, 2.83, 38.78], [-0.13, 3.45, 37.98], [-1.95, 1.62, 37.3], [0.47, 1.02, 36.56], [2.28, 2.83, 35.86], [-0.15, 3.43, 35.04], [-1.95, 1.6, 34.41], [0.51, 1.02, 33.8], [-2.6, 3.95, 32.98], [-0.36, 3.95, 31.72], [-1.81, 1.76, 31.03], [0.73, 1.35, 31.2], [-3.27, 6.31, 42.84], [-0.79, 5.86, 42.08], [-2.54, 3.98, 41.65], [-4.96, 4.65, 40.98], [-3.17, 6.48, 40.09], [-0.75, 5.85, 39.35], [-2.57, 4.04, 38.78], [-4.99, 4.66, 37.98], [-3.17, 6.47, 37.3], [-0.74, 5.87, 36.56], [-2.56, 4.06, 35.87], [-5.0, 4.64, 35.09], [-3.2, 6.46, 34.57], [-0.79, 5.83, 33.74], [-7.38, 5.24, 32.94], [-5.01, 4.44, 32.0], [-3.32, 6.41, 31.92], [-1.82, 5.5, 30.18], [-8.12, 7.52, 42.84], [-5.64, 7.07, 42.08], [-7.39, 5.19, 41.65], [-6.17, 9.5, 40.98], [-8.02, 7.69, 40.09], [-5.6, 7.07, 39.35], [-7.42, 5.26, 38.78], [-6.2, 9.51, 37.98], [-8.02, 7.69, 37.3], [-5.59, 7.08, 36.56], [-7.41, 5.27, 35.9], [-6.18, 9.53, 35.08], [-7.99, 7.72, 34.58], [-5.61, 7.09, 33.75], [2.25, 3.03, 32.68], [-6.18, 9.59, 32.19], [-7.94, 7.73, 31.97], [-5.62, 7.07, 31.09]], "relaxed_positions_A": [[-7.27, 7.28, 7.56], [-5.46, 9.09, 7.67], [-5.46, 9.09, 10.15], [-7.28, 7.28, 10.05], [-7.28, 7.28, 12.81], [-5.46, 9.09, 12.81], [-5.46, 9.09, 15.38], [-7.28, 7.28, 15.38], [-7.28, 7.28, 17.96], [-5.46, 9.09, 17.96], [-5.46, 9.09, 20.53], [-7.28, 7.28, 20.53], [-7.28, 7.28, 23.1], [-5.46, 9.09, 23.1], [-5.46, 9.08, 25.63], [-7.25, 7.27, 25.67], [-7.3, 7.26, 28.17], [-5.42, 9.14, 28.02], [-3.64, 3.64, 7.56], [-1.82, 5.45, 7.67], [-1.82, 5.46, 10.15], [-3.64, 3.64, 10.05], [-3.64, 3.64, 12.81], [-1.82, 5.46, 12.81], [-1.82, 5.46, 15.38], [-3.64, 3.64, 15.38], [-3.64, 3.64, 17.96], [-1.82, 5.46, 17.96], [-1.82, 5.46, 20.53], [-3.64, 3.64, 20.53], [-3.64, 3.64, 23.1], [-1.82, 5.46, 23.1], [-1.81, 5.44, 25.73], [-3.59, 3.6, 25.79], [-3.77, 3.75, 28.27], [-1.72, 5.42, 28.17], [-3.64, 7.28, 7.56], [-5.46, 5.45, 7.67], [-5.46, 5.46, 10.15], [-3.64, 7.28, 10.05], [-3.64, 7.28, 12.81], [-5.46, 5.46, 12.81], [-5.46, 5.46, 15.38], [-3.64, 7.28, 15.38], [-3.64, 7.28, 17.96], [-5.46, 5.46, 17.96], [-5.46, 5.46, 20.53], [-3.64, 7.28, 20.53], [-3.64, 7.28, 23.1], [-5.46, 5.46, 23.1], [-5.46, 5.47, 25.65], [-3.66, 7.25, 25.69], [-3.73, 7.4, 28.25], [-5.5, 5.37, 28.02], [-10.91, 7.28, 7.56], [-9.1, 9.09, 7.67], [-9.09, 9.09, 10.15], [-0.0, 0.0, 10.05], [0.0, 0.0, 12.81], [-9.09, 9.09, 12.81], [1.82, 1.82, 15.38], [-10.91, 7.28, 15.38], [0.0, 0.0, 17.96], [-9.09, 9.09, 17.96], [1.82, 1.82, 20.53], [0.0, 0.0, 20.53], [0.0, 0.0, 23.1], [1.82, 1.82, 23.1], [-9.11, 9.09, 25.68], [-0.03, 0.06, 25.73], [-7.19, 10.75, 28.3], [1.95, 1.88, 28.04], [0.0, 3.64, 7.56], [-1.82, 1.81, 7.67], [-1.82, 1.82, 10.15], [-0.0, 3.64, 10.05], [0.0, 3.64, 12.81], [-1.82, 1.82, 12.81], [-1.82, 1.82, 15.38], [0.0, 3.64, 15.38], [0.0, 3.64, 17.96], [-1.82, 1.82, 17.96], [-1.82, 1.82, 20.53], [0.0, 3.64, 20.53], [0.0, 3.64, 23.1], [-1.82, 1.82, 23.1], [-1.81, 1.81, 25.63], [-0.01, 3.62, 25.79], [0.1, 3.52, 28.37], [-1.88, 1.77, 28.88], [-2.09, 1.51, 42.7], [0.39, 1.06, 41.93], [2.28, 2.82, 41.5], [-0.14, 3.49, 40.83], [-1.99, 1.68, 39.94], [0.43, 1.06, 39.21], [2.25, 2.88, 38.64], [-0.17, 3.5, 37.83], [-1.99, 1.68, 37.15], [0.44, 1.07, 36.41], [2.25, 2.9, 35.63], [-0.18, 3.5, 34.87], [-1.99, 1.71, 34.29], [0.45, 1.06, 33.67], [-2.59, 4.01, 32.69], [-0.21, 3.89, 31.58], [-1.83, 1.84, 30.77], [0.64, 1.29, 31.03], [-3.31, 6.36, 42.7], [-0.82, 5.91, 41.93], [-2.57, 4.03, 41.5], [-4.99, 4.7, 40.83], [-3.2, 6.53, 39.94], [-0.78, 5.91, 39.21], [-2.6, 4.1, 38.64], [-5.02, 4.71, 37.83], [-3.2, 6.53, 37.15], [-0.77, 5.92, 36.41], [-2.59, 4.11, 35.66], [-5.01, 4.68, 34.87], [-3.21, 6.5, 34.39], [-0.82, 5.9, 33.48], [-7.45, 5.32, 32.82], [-5.05, 4.59, 31.93], [-3.32, 6.51, 31.72], [-1.86, 5.4, 30.05], [-8.16, 7.57, 42.7], [-5.67, 7.13, 41.93], [-7.42, 5.25, 41.5], [-6.2, 9.55, 40.83], [-8.05, 7.74, 39.94], [-5.64, 7.12, 39.21], [-7.45, 5.31, 38.64], [-6.23, 9.56, 37.83], [-8.05, 7.74, 37.15], [-5.62, 7.13, 36.41], [-7.44, 5.31, 35.68], [-6.21, 9.58, 34.92], [-8.03, 7.79, 34.37], [-5.64, 7.15, 33.6], [2.22, 3.0, 32.64], [-6.23, 9.59, 32.0], [-8.0, 7.74, 31.72], [-5.65, 7.07, 30.88]], "largest_force_eV_per_A": 0.051}, "notes_on_the_results": {"warnings": ["The Fermi level has reached r²SCAN's own conduction band, whose carriers hold it back, so the barriers are less sure. The edges are read just behind the relaxed atoms.", "A negative barrier's size isn't reliable, since the edges were corrected after the charge had settled, and the k-mesh misses the band's extremum. It means that there is little or no barrier, and that the other is about the gap.", "The joined cell has rearranged, moving an atom of Ge in TiGe₂ by 1.4 Å, and another search could end elsewhere."]}, "run_times": ["structure search with the learned potential PET-MAD and D3 (144 atoms): 151 s on 16 vCPUs (Intel Xeon).", "r²SCAN+rVV10 potentials and edges of a bulk crystal in our DFT code (2 atoms): 6 s on 16 vCPUs (Intel Xeon).", "HSE06 band edges of a bulk crystal in our DFT code (2 atoms): 11 s on 16 vCPUs (Intel Xeon).", "r²SCAN+rVV10 relaxation of a slab in our DFT code, 3 runs (54 to 144 atoms): 84 to 1,242 s each on 16 vCPUs (Intel Xeon).", "r²SCAN+rVV10 single point of a slab in our DFT code (144 atoms): 323 s on 60 vCPUs (Intel Xeon).", "r²SCAN+rVV10 single point of a slab in our DFT code, 2 runs (54 to 90 atoms): 71 to 76 s each on 16 vCPUs (Intel Xeon)."]}